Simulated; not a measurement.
{"property": "nucleation of a metal on a surface: a small cluster, flat against heaped", "metal": "Mo", "atoms": 6, "substrate": "bare Si₀.₅Ge₀.₅(100), with buckled dimers (p(2×2))", "series": ["Mo clusters on bare Si₀.₅Ge₀.₅(100), with buckled dimers (p(2×2)), by the number of atoms", "Clusters of 6 atoms on bare Si₀.₅Ge₀.₅(100), with buckled dimers (p(2×2)), by the metal", "Clusters of 6 Mo atoms, by the substrate"], "slab": "The slab was cut from the bulk crystal, with 7 atomic layers and an H-capped back. The lowest 2 layers and their H are held. Its cell has 72 atoms. The alloy is one random arrangement, with each layer half Ge and every dimer Si–Ge, whereas Ge gathers at a real face.", "method": "Plane-wave PAW DFT, with a dipole correction, a 2×2 k-mesh shifted off Γ and 0.03 eV of Gaussian smearing, from which the energies are extrapolated to none. r²SCAN+rVV10 (cutoff 510 eV) chose the structures. PBEsol (510 eV) and rev-vdW-DF2 (510 eV) relaxed those again wherever they give a value, with no wider search. All are on r²SCAN+rVV10's lattice. HSE06+D3(BJ) (510 eV) gives single points on r²SCAN+rVV10's structures. In the DFT code each final energy had a search for lower electronic states with collinear spins, which doesn't try every magnetic order. There is no spin–orbit, zero-point or thermal term, and no vibrations were calculated. The free atom is in each method's lowest state, which needn't be the real atom's.", "search": "The learned potentials PET-MAD-S v1.6.0 and PET-OMat-S v1.0.0 (with D3) and a third one relaxed 598 random, grown and altered starts, some of them as deep as the lone adatom, and any that split or came within 4.3 Å of its periodic image was dropped. r²SCAN+rVV10 at 450 eV on a 1×1 k-mesh shifted off Γ began to relax 35 of their low structures, and went on with 9, of which 5 had the full settings. A potential also chose some of the relaxations' steps, but every structure here ends on DFT's own forces (at most 0.06 eV/Å, or 0.08 in the other relaxed methods).", "definitions": "A cluster is heaped if an atom sits on top of others, or stands over 1.2 Å above one and clearly further from the slab, so an upright one counts. Any other is called flat, and can be tilted, puckered or even three-dimensional. Either may be a saddle. One under which a bond of the slab has parted counts apart, as reacted. Reactions, alloying and defects weren't searched for. But for their difference, the energies are of the lower of flat and heaped, and a positive binding is a gain.", "known_errors": "This method missed our own marks against measurements. In r²SCAN+rVV10, dimers' binding on metals had a median error of 47% (0.09 eV; always guessing the measured median gives 34%), too strong in 6 of 14, with the right sign in 10 of 11 changes over 0.1 eV. Lone atoms' binding, nearly all on metals, had a median error of 26% (0.53 eV; always guessing the measured median gives 15%), too strong in 21 of 26, with the right sign in 48 of 62 changes over 0.1 eV. Whether the flat cluster of six is the lower gave the observed wetting in 50 of 59 pairs, and wrongly said 'wets' in 9 and 'does not wet' in 0, while guessing that metals alone are wetted gets 50. No nitride, silica or passivated face was among these. A search of twice the effort from another seed, on 25 random pairs of this sort, ended over 0.1 eV lower for 8 of 129 structures and as much higher for 1 (by at most 1.2 eV, or 11% of that one's binding against free atoms). It found 6 forms that the first hadn't, and missed 3. With a denser mesh (and a metal one layer thicker) or a wider sheet, the binding per atom of 12 clusters of four against free atoms moved by at most 0.09 eV (2%). Heaped less flat moved by at most 0.11 eV (10% of its mean size), but for one case whose new search missed the lowest heap, by 2.0 eV.", "doubts": ["Some of these results are doubtful; see the notes after them."], "note": "Its flat form's atoms differ in height by 1.3 Å, so that form isn't a level layer. Its heaped form reaches 2.1 Å deeper than the flat one, into the surface or a hollow of it, and so isn't a mound on top.", "energies_eV": {"heaped less flat, for the whole cluster (positive if flat is lower)": {"r²SCAN+rVV10": -1.54, "PBEsol": -2.01, "rev-vdW-DF2": -1.64, "HSE06+D3(BJ)": -1.77}, "binding per atom, against lone adatoms": {"r²SCAN+rVV10": 0.67, "rev-vdW-DF2": 0.91, "HSE06+D3(BJ)": 0.87}, "binding of the last atom, against a lone adatom": {"r²SCAN+rVV10": 0.87}, "energy per atom over the bulk metal": {"r²SCAN+rVV10": 1.47, "PBEsol": 1.38, "rev-vdW-DF2": 1.37}, "binding per atom, against free atoms": {"r²SCAN+rVV10": 4.52, "PBEsol": 5.74, "rev-vdW-DF2": 5.39, "HSE06+D3(BJ)": 4.46}, "binding against two clusters, of 3 and 3 atoms": {"r²SCAN+rVV10": 0.74, "PBEsol": 0.76, "rev-vdW-DF2": 0.8}}, "agreement_on_the_sign": {"heaped less flat, for the whole cluster (positive if flat is lower)": "all 4 methods agree", "binding per atom, against lone adatoms": "all 3 methods agree"}, "reacted_over_the_lowest_intact_in_r²SCAN+rVV10_eV": -1.22, "structures_in_r²SCAN+rVV10": {"surface_cell_ang": [[11.07, 0.0], [0.0, 11.07]], "flat": {"shape": "three-dimensional", "raised_atoms": 0, "distances_between_neighbours_ang": [2.29, 2.29, 2.43, 2.44, 2.45, 2.49, 2.51, 2.86, 2.86], "each_atom's_nearest_in_the_slab_ang": ["Ge 2.51, Si 2.55, Ge 2.61", "Si 2.56, Ge 2.58, Ge 2.80", "Si 2.47, Si 2.52, Ge 2.58", "Si 2.71", "Si 2.54, Si 2.56, Ge 2.76", "Ge 2.52"], "heights_over_the_clean_slab's_highest_atom_but_H_ang": [0.62, 0.58, 0.59, 1.84, 0.56, 1.78], "largest_move_of_a_slab_atom_but_H_ang": 0.95, "bader_charge_e": 1.38, "atoms'_Hirshfeld_moments_muB": [0.3, 0.3, 0.3, 0.3, 0.4, -0.1], "moment_of_the_cell_muB": 2.0, "highest_filled_and_lowest_empty_level_on_the_mesh_from_the_vacuum_eV": [-4.17, -4.0], "binding_within_the_cluster_lifted_off_and_frozen_eV": 12.93, "binding_of_that_frozen_cluster_to_the_slab_eV": 12.66, "distance_to_its_periodic_image_ang": 6.7, "atoms_from_its_middle_ang": ["Mo -0.49 -2.44 -0.38", "Mo -2.02 -0.75 -0.42", "Mo 2.45 0.49 -0.40", "Mo 0.53 -0.53 0.84", "Mo 0.74 2.02 -0.44", "Mo -1.20 1.21 0.79"], "nearest_slab_atoms_ang": ["Si 2.92 -0.18 -2.73", "Ge 0.17 -2.95 -2.74", "Si 1.89 -1.87 -1.08", "Ge -1.75 1.77 -1.61", "Si 1.05 4.42 -1.22", "Si 0.23 2.70 -2.85", "Si -4.44 -1.10 -1.19", "Ge -2.73 -0.26 -2.85", "Ge 4.91 0.73 -1.15", "Ge -0.78 -4.93 -1.14"]}, "heaped": {"shape": "three-dimensional", "raised_atoms": 2, "distances_between_neighbours_ang": [2.39, 2.39, 2.48, 2.48, 2.51, 2.52, 2.54, 2.77, 2.77, 2.82, 2.83, 3.09], "each_atom's_nearest_in_the_slab_ang": ["Si 2.46, Si 2.60, Si 2.61, Ge 2.75", "Si 2.74", "Si 2.49, Si 2.55, Ge 2.56", "Si 2.47, Si 2.60, Si 2.61, Ge 2.78", "Si 2.48, Si 2.53, Ge 2.55", "Si 2.70"], "heights_over_the_clean_slab's_highest_atom_but_H_ang": [-1.57, 0.75, 0.4, -1.56, 0.39, 0.75], "largest_move_of_a_slab_atom_but_H_ang": 1.08, "atoms'_Hirshfeld_moments_muB": [0.0, 0.0, 0.0, 0.0, 0.0, 0.0], "moment_of_the_cell_muB": 0.0, "highest_filled_and_lowest_empty_level_on_the_mesh_from_the_vacuum_eV": [-4.88, -4.57], "binding_within_the_cluster_lifted_off_and_frozen_eV": 12.44, "binding_of_that_frozen_cluster_to_the_slab_eV": 14.69, "distance_to_its_periodic_image_ang": 8.3, "atoms_from_its_middle_ang": ["Mo 1.06 1.13 -1.43", "Mo 1.37 1.63 0.89", "Mo 0.94 -0.82 0.54", "Mo -1.05 -1.13 -1.42", "Mo -0.96 0.83 0.53", "Mo -1.37 -1.64 0.89"], "nearest_slab_atoms_ang": ["Si 0.01 0.00 -3.34", "Si -1.49 1.41 -1.82", "Si 1.51 -1.42 -1.80", "Si -0.60 3.26 -0.09", "Ge -3.48 0.89 0.15", "Si 0.56 -3.26 -0.09", "Ge 3.47 -0.70 0.10", "Ge 2.88 2.77 -2.68", "Ge -2.84 -2.83 -2.70", "Ge -1.49 -1.52 -4.37", "Ge 1.52 1.49 -4.41", "Ge -4.15 -1.22 -1.23", "Ge 1.31 4.23 -1.30", "Si 4.22 1.24 -1.29", "Ge -1.32 -4.28 -1.30"]}, "reacted": {"shape": "three-dimensional", "distances_between_neighbours_ang": [2.39, 2.48, 2.55, 2.78, 2.83, 2.89, 2.94, 3.14, 3.15, 3.16], "each_atom's_nearest_in_the_slab_ang": ["Si 2.41, Si 2.47, Si 2.63, Ge 2.67, Ge 2.67, Si 2.70", "Si 2.41, Si 2.51, Ge 2.64, Si 2.67", "Si 2.50, Si 2.51, Si 2.58, Si 2.61, Si 2.64, Ge 2.76", "Si 2.42, Si 2.51, Ge 2.61, Si 2.67, Ge 2.70, Si 2.73", "Si 2.49, Ge 2.55", "Si 2.51, Ge 2.54, Si 2.55, Ge 2.59, Ge 2.73"], "heights_over_the_clean_slab's_highest_atom_but_H_ang": [0.07, 0.31, -1.68, -1.58, 0.72, -0.51], "slab_bonds_parted": {"Ge–Ge": 5, "Ge–Si": 4, "Si–Si": 2}, "largest_move_of_a_slab_atom_but_H_ang": 2.55, "atoms'_Hirshfeld_moments_muB": [0.0, 0.0, 0.0, 0.0, 0.0, 0.0], "moment_of_the_cell_muB": 0.0, "highest_filled_and_lowest_empty_level_on_the_mesh_from_the_vacuum_eV": [-4.51, -4.24], "distance_to_its_periodic_image_ang": 7.4, "atoms_from_its_middle_ang": ["Mo 1.00 -1.53 0.51", "Mo -1.91 -0.35 0.76", "Mo 0.01 0.46 -1.24", "Mo -2.01 -1.96 -1.13", "Mo 0.59 1.13 1.16", "Mo 2.32 2.24 -0.06"], "nearest_slab_atoms_ang": ["Si -1.33 -2.60 1.37", "Si 0.34 -2.10 -1.73", "Si 3.18 -2.51 -0.08", "Si -1.41 2.19 0.12", "Si 2.46 -0.04 -1.09", "Si -1.21 -0.65 -3.12", "Si -2.55 0.70 -1.44", "Ge 1.88 4.71 0.36", "Ge 2.88 0.08 1.51", "Si 4.84 1.85 0.03", "Ge 1.06 2.81 -2.25", "Ge -1.49 -4.41 -0.40", "Ge -4.50 0.04 0.41", "Ge 0.71 -4.18 0.71", "Ge -4.07 -3.41 -2.11", "Ge 0.41 0.81 -4.04", "Ge -2.80 -2.21 -3.96"]}}, "states_in_HSE06+D3(BJ)": {"flat": {"moment_of_the_cell_muB": 0.0, "highest_filled_and_lowest_empty_level_on_the_mesh_from_the_vacuum_eV": [-4.23, -3.84]}, "heaped": {"moment_of_the_cell_muB": 0.0, "highest_filled_and_lowest_empty_level_on_the_mesh_from_the_vacuum_eV": [-4.98, -4.42]}, "clean slab": {"band_edges_from_the_vacuum_on_a_2x2_mesh_through_Gamma_eV": [-5.41, -4.6]}, "D3's_part_of_heaped_less_flat_which_can_jump_with_coordination_eV": -0.22}, "lone_adatom": {"binding_against_the_free_atom_eV": {"r²SCAN+rVV10": 3.85, "rev-vdW-DF2": 4.48, "HSE06+D3(BJ)": 3.58}, "in_r²SCAN+rVV10": {"each_atom's_nearest_in_the_slab_ang": ["Si 2.41, Si 2.41, Ge 2.42, Ge 2.46, Si 2.51, Ge 2.60"], "heights_over_the_clean_slab's_highest_atom_but_H_ang": [-0.15], "largest_move_of_a_slab_atom_but_H_ang": 0.59, "bader_charge_e": 0.41, "atoms'_Hirshfeld_moments_muB": [1.0], "moment_of_the_cell_muB": 2.0, "highest_filled_and_lowest_empty_level_on_the_mesh_from_the_vacuum_eV": [-5.01, -4.46]}}, "free_atom's_unpaired_electrons": {"r²SCAN+rVV10": 6.0, "PBEsol": 6.0, "rev-vdW-DF2": 6.0, "HSE06+D3(BJ)": 6.0}, "bulk_metal_cohesive_energy_eV": {"r²SCAN+rVV10": 5.99, "PBEsol": 7.12, "rev-vdW-DF2": 6.76}, "clean_slab_in_r²SCAN+rVV10": {"band_edges_from_the_vacuum_on_a_2x2_mesh_through_Gamma_eV": [-5.27, -4.82]}, "other_runs": "Those of the lone adatom, the clean slab and the other references are in this pair's record of two atoms, and each smaller cluster's in its own.", "notes_on_the_results": {"doubts": ["Under the lone adatom, a slab atom over 4.5 Å away moved by 0.5 Å, so its energy may include a change of the surface itself.", "Under the flat cluster of 5, a slab atom over 4.5 Å away moved by 0.5 Å, so its energy may include a change of the surface itself.", "Under the heaped cluster of 5, a slab atom over 4.5 Å away moved by 1.0 Å, so its energy may include a change of the surface itself.", "An atom of the heaped cluster of 5 lies 1.4 Å below the slab's highest atom but H, and so in the surface or a hollow of it.", "Under the heaped cluster, a slab atom over 4.5 Å away moved by 1.1 Å, so its energy may include a change of the surface itself.", "An atom of the heaped cluster lies 1.6 Å below the slab's highest atom but H, and so in the surface or a hollow of it.", "With 4 Mo, a heaped structure that was about 0.8 eV lower on the rough settings didn't keep that form as it was relaxed further. So the heaped one that is left lies high, and the energies that would rest on it are left out.", "With 6 Mo a learned potential gave a lower structure that came too near its periodic image, such as an endless chain, so a larger cell may hold a lower and longer shape.", "With 1, 2, 3, 4, 5 and 6 Mo a reacted structure lies lower in r²SCAN+rVV10, so the intact ones that the energies use are only metastable.", "The program questioned the state or energy of the lone adatom in HSE06+D3(BJ) (dispersion_reference_change), the flat cluster in HSE06+D3(BJ) (unconfirmed_state) and the clean slab in HSE06+D3(BJ) (dispersion_reference_change)."]}, "run_times": ["relaxations with a learned potential, and not DFT, 5 runs (78 atoms): 1 to 36 s each on one shared H100.", "search for a cluster's structures on the learned potential PET-MAD-S v1.6.0 (78 atoms): 477 s on 8 vCPUs (Intel Xeon).", "search for a cluster's structures on the learned potential PET-OMat-S v1.0.0 (78 atoms): 485 s on 8 vCPUs (Intel Xeon).", "r²SCAN+rVV10 points of a first look at a cluster, in the DFT code, 12 runs (78 atoms): 242 to 784 s each on 8 vCPUs (AMD EPYC, AMD EPYC 9755, Intel Xeon).", "r²SCAN+rVV10 points of a first look at a cluster (first steps chosen on PET-MAD-S v1.6.0, corrected to them), in the DFT code, 11 runs (78 atoms): 244 to 1,435 s each on 8 vCPUs (AMD EPYC, AMD EPYC 9755, Intel Xeon).", "r²SCAN+rVV10 points of a first look at a cluster (first steps chosen on PET-OMat-S v1.0.0, corrected to them), in the DFT code, 6 runs (78 atoms): 294 to 544 s each on 8 vCPUs (AMD EPYC, AMD EPYC 9755, Intel Xeon).", "r²SCAN+rVV10 points that relax a cluster (first steps chosen on PET-OMat-S v1.0.0, corrected to them), in the DFT code (78 atoms): 1,070 s on 8 vCPUs (Intel Xeon).", "r²SCAN+rVV10 points that relax a cluster, in the DFT code, 5 runs (78 atoms): 76 to 327 s each on 8 vCPUs (AMD EPYC, Intel Xeon).", "r²SCAN+rVV10 points that relax a cluster (first steps chosen on PET-MAD-S v1.6.0, corrected to them), in the DFT code (78 atoms): 551 s on 8 vCPUs (AMD EPYC 9755).", "r²SCAN+rVV10 points that relax a cluster, with the search for lower states, in the DFT code, 4 runs (78 atoms): 531 to 1,464 s each on 16 vCPUs (AMD EPYC, Intel Xeon).", "search for a cluster's structures at the lone adatom's depth, on the learned potential PET-MAD-S v1.6.0, 2 runs (78 atoms): 116 to 253 s each on 16 vCPUs (AMD EPYC, Intel Xeon).", "search for a cluster's structures at the lone adatom's depth, on the learned potential PET-OMat-S v1.0.0, 2 runs (78 atoms): 186 to 308 s each on 16 vCPUs (AMD EPYC).", "r²SCAN+rVV10 points of a first look at a cluster (first steps chosen on PET-MAD-S v1.6.0, corrected to them), in the DFT code, 3 runs (78 atoms): 25 to 38 s each on one H100.", "r²SCAN+rVV10 points of a first look at a cluster (first steps chosen on PET-OMat-S v1.0.0, corrected to them), in the DFT code, 3 runs (78 atoms): 24 to 27 s each on one H100.", "r²SCAN+rVV10 points that relax a cluster (first steps chosen on PET-OMat-S v1.0.0, corrected to them), in the DFT code (78 atoms): 33 s on one H100.", "r²SCAN+rVV10 points that relax a cluster (first steps chosen on PET-MAD-S v1.6.0, corrected to them), in the DFT code (78 atoms): 28 s on one H100.", "r²SCAN+rVV10 points that relax a cluster, with the search for lower states (first steps chosen on PET-OMat-S v1.0.0, corrected to them), in the DFT code (78 atoms): 33 s on one H100.", "PBEsol points that relax a cluster, with the search for lower states, in the DFT code, 2 runs (78 atoms): 403 to 414 s each on 16 vCPUs (Intel Xeon).", "rev-vdW-DF2 points that relax a cluster, with the search for lower states, in the DFT code, 2 runs (78 atoms): 420 to 422 s each on 16 vCPUs (AMD EPYC, Intel Xeon).", "HSE06+D3(BJ) single point of a cluster on its slab, with the search for lower states, in the DFT code, 2 runs (78 atoms): 88 to 157 s each on one H100.", "r²SCAN+rVV10 single points of a cluster lifted off its slab, with the search for lower states, in the DFT code, 2 runs (6 atoms): 617 to 1,023 s each on 8 vCPUs (Intel Xeon)."]}